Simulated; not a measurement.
{"material": "amorphous Si₃₈Y₃₃Sr₂₀Ti₉ oxide", "family": "silicate, aluminate and oxynitride glasses", "design": {"Al": 0, "Mg": 0, "Sr": 20, "La": 0, "Y": 33, "Sc": 0, "Ta": 0, "Ti": 9, "nitrogen": 0}, "nominal_atomic_percent": {"Si": 14.42, "Y": 12.52, "Sr": 7.59, "Ti": 3.42, "O": 62.05}, "method": "One small cell of this glass, which a learned potential quenched from the melt. r²SCAN in the DFT code relaxed the atoms without spin, in a cell whose volume the potential had set, and HSE06 was run on the result. A gap lies between a cell's highest filled and lowest empty levels at Γ, so tail and defect states count. The formation energy is from the elements' crystals and O₂ and N₂ molecules, with no correction. The quench is many orders of magnitude faster than any real melt's, and the glass has no hydrogen or pores, so a deposited film may be denser or lighter. This composition may crystallise or unmix when it is really melted.", "check_against_measurements": "None of these values has been checked against measurements.", "atoms_in_the_cell": {"O": 49, "Si": 11, "Sr": 6, "Ti": 3, "Y": 10}, "shows_crystalline_order": false, "formation_energy_ev_per_atom": -3.364, "r2scan_gap_ev": 3.047, "hse06_gap_ev": 4.346, "relaxation": {"converged": true, "steps": 7, "energy_change_ev": -0.114, "largest_force_left_ev_per_angstrom": 0.022}, "structure_from_the_learned_potential": {"cubic_cell_side_angstrom": 10.377, "positions_angstrom": {"O": [[8.437, 3.659, 8.35], [6.047, 3.544, 6.416], [7.379, 9.287, 4.976], [0.389, 7.316, 6.726], [4.956, 8.416, 5.252], [9.863, 5.158, 1.673], [8.862, 4.029, 3.772], [2.261, 2.531, 5.696], [5.2, 4.296, 9.997], [3.489, 7.514, 3.173], [9.825, 6.757, 4.393], [4.414, 5.477, 5.369], [2.471, 3.799, 9.215], [6.653, 5.125, 1.709], [1.127, 8.473, 2.341], [4.043, 2.171, 3.38], [9.048, 7.716, 1.212], [10.185, 4.831, 6.334], [3.044, 6.838, 0.078], [9.313, 2.389, 1.842], [3.517, 1.346, 8.693], [5.878, 9.944, 9.046], [4.027, 4.751, 2.218], [2.832, 1.698, 0.832], [3.379, 7.348, 7.281], [9.886, 10.232, 0.33], [0.686, 8.525, 9.005], [7.856, 1.545, 4.903], [8.638, 7.469, 8.329], [5.841, 2.013, 1.43], [4.632, 9.619, 0.959], [5.619, 10.31, 3.397], [10.136, 2.233, 6.732], [2.84, 10.26, 2.944], [1.317, 0.213, 6.798], [6.403, 7.683, 3.072], [0.911, 1.846, 9.412], [7.328, 9.822, 0.95], [8.514, 10.254, 6.988], [6.021, 7.642, 10.272], [5.745, 5.887, 7.645], [5.957, 0.544, 6.508], [1.901, 5.888, 5.075], [0.263, 5.958, 9.139], [1.071, 3.349, 2.886], [9.124, 10.048, 2.716], [7.144, 5.613, 5.316], [0.542, 0.989, 4.39], [2.19, 8.654, 4.907]], "Si": [[9.908, 3.765, 2.537], [10.229, 7.313, 8.283], [5.827, 5.136, 6.176], [2.407, 8.706, 3.272], [6.022, 8.876, 4.085], [0.354, 6.13, 5.567], [2.515, 2.19, 9.624], [0.965, 1.544, 5.867], [7.411, 0.346, 5.892], [6.001, 9.275, 0.113], [8.902, 9.323, 1.252]], "Sr": [[3.781, 0.56, 5.41], [5.874, 2.054, 8.467], [6.574, 8.272, 7.398], [7.596, 5.624, 9.645], [10.059, 9.16, 4.977], [3.136, 9.233, 9.019]], "Ti": [[3.4, 7.201, 5.507], [4.233, 0.949, 2.076], [5.371, 3.87, 1.368]], "Y": [[0.187, 3.796, 8.335], [8.086, 6.108, 3.213], [0.752, 6.859, 0.85], [4.766, 6.843, 1.616], [3.752, 5.6, 8.84], [0.734, 1.013, 2.165], [10.156, 0.192, 8.467], [2.867, 3.967, 4.062], [7.568, 1.253, 2.715], [8.323, 3.57, 5.941]]}}, "structure_relaxed_by_dft": {"cubic_cell_side_angstrom": 10.377, "positions_angstrom": {"O": [[8.412, 3.679, 8.324], [6.03, 3.558, 6.425], [7.36, 9.265, 5.011], [0.39, 7.342, 6.722], [4.932, 8.408, 5.244], [9.883, 5.138, 1.641], [8.876, 4.043, 3.757], [2.24, 2.558, 5.687], [5.242, 4.316, 9.971], [3.479, 7.487, 3.14], [9.841, 6.778, 4.386], [4.409, 5.48, 5.339], [2.497, 3.784, 9.231], [6.67, 5.106, 1.723], [1.143, 8.501, 2.28], [4.014, 2.137, 3.419], [9.055, 7.704, 1.233], [10.162, 4.856, 6.333], [3.054, 6.845, 0.063], [9.337, 2.386, 1.838], [3.52, 1.316, 8.742], [5.899, 9.927, 9.058], [4.033, 4.722, 2.179], [2.816, 1.691, 0.862], [3.356, 7.346, 7.267], [9.907, 10.215, 0.347], [0.719, 8.526, 9.016], [7.811, 1.538, 4.886], [8.665, 7.53, 8.342], [5.809, 2.019, 1.445], [4.664, 9.589, 0.97], [5.636, 10.317, 3.411], [10.115, 2.25, 6.708], [2.862, 10.229, 2.94], [1.294, 0.239, 6.777], [6.402, 7.688, 3.077], [0.911, 1.848, 9.406], [7.354, 9.813, 0.944], [8.485, 10.327, 7.007], [6.052, 7.625, 10.285], [5.716, 5.909, 7.623], [5.921, 0.531, 6.512], [1.895, 5.878, 5.084], [0.269, 5.963, 9.115], [1.086, 3.37, 2.887], [9.117, 10.03, 2.735], [7.137, 5.609, 5.311], [0.545, 1.001, 4.374], [2.168, 8.632, 4.871]], "Si": [[9.924, 3.765, 2.531], [10.252, 7.332, 8.282], [5.818, 5.145, 6.167], [2.409, 8.679, 3.245], [6.013, 8.872, 4.093], [0.35, 6.148, 5.575], [2.51, 2.181, 9.64], [0.949, 1.573, 5.851], [7.372, 0.345, 5.891], [6.024, 9.251, 0.12], [8.923, 9.311, 1.265]], "Sr": [[3.748, 0.534, 5.435], [5.875, 2.034, 8.484], [6.583, 8.263, 7.407], [7.601, 5.644, 9.646], [10.046, 9.18, 4.999], [3.176, 9.223, 9.124]], "Ti": [[3.385, 7.187, 5.508], [4.22, 0.945, 2.118], [5.384, 3.884, 1.338]], "Y": [[0.155, 3.8, 8.32], [8.108, 6.124, 3.218], [0.763, 6.847, 0.822], [4.785, 6.84, 1.609], [3.744, 5.571, 8.835], [0.738, 1.004, 2.158], [10.159, 0.197, 8.459], [2.878, 3.98, 4.08], [7.569, 1.249, 2.704], [8.309, 3.578, 5.948]]}}, "run_times": ["a learned potential's quench at 7 K/ps in LAMMPS, 4 melts to a run, 4 runs (398 to 401 atoms): 2,452 to 2,539 s each on 4 vCPUs (Intel Xeon).", "a learned potential's quench of 6 small cells in LAMMPS (79 atoms): 199 s on 4 vCPUs (AMD EPYC).", "r²SCAN relaxation, 6 runs (79 to 82 atoms): 21 to 157 s each on 16 vCPUs (AMD EPYC, Intel Xeon).", "r²SCAN single point, 6 runs (79 to 82 atoms): 7 to 10 s each on 16 vCPUs (AMD EPYC).", "HSE06 single point, 6 runs (79 to 82 atoms): 13 to 31 s each on 16 vCPUs (AMD EPYC, Intel Xeon)."]}